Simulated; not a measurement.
{"formula": "Cm3AsS2", "space_group": "Immm", "property": "magnetic ground state among collinear orders", "method": {"name": "r²SCAN", "program": "dft", "known_error": "On compounds of Ce, Yb and the actinides in our tests, it told rightly whether a magnet has a net moment or is an antiferromagnet in 29 of 41, and gave moments to 30 of 43 that have no magnetic order."}, "notes": ["The moments are spins alone, and a site's is that within a sphere whose radius is about 0.4 of its atom's shortest bond.", "A label such as Cm1 counts that element's sites, in the structure's order.", "The values with spin–orbit coupling rest on a further run, with no atom moved and the spins started along c. All the others leave it out.", "Nearly all the compounds of Cm from which the hull is built are copies of like elements' compounds, so a missing competing phase is likelier than usual.", "r²SCAN can choose the wrong magnetic order in a metal."], "caution": "Some of these results are doubtful; see the notes after them.", "structure": {"cell": {"a": 4.079, "b": 5.744, "c": 12.118}, "sites": [["Cm", "2a", 0, 0, 0], ["Cm", "4i", 0, 0, 0.3312], ["As", "2d", 0.5, 0, 0.5], ["S", "4j", 0.5, 0, 0.1658]], "relaxed_in": "r²SCAN", "starting_structure": "a guess, made by putting other elements into another crystal's structure, with its cell estimated from like compounds, by learned potentials and a fit to DFT's volumes"}, "values": {"magnetic_order": "antiferromagnetic", "kind_of_order_is_decided_in_this_method": true, "net_moment_μB_per_formula_unit": 0.0, "site_moments_μB": {"Cm1": [6.72, -6.72], "Cm2": [6.73, -6.73]}, "with_spin_orbit": {"sizes_of_spin_moments_μB": {"Cm": 6.55}}, "without_it_on_the_same_k_points": {"sizes_of_spin_moments_μB": {"Cm": 6.72}}, "list_of_orders": [{"order": "the ground state's order (spins opposed in none of the Cm1–Cm2 pairs at 4.03 Å, half of the Cm2–Cm2 pairs at 4.04 Å, half of the Cm1–Cm2 pairs at 4.07 Å, all of the Cm2–Cm2 pairs at 4.07 Å, none at 4.10 Å, all of the Cm1–Cm2 pairs at 5.73 Å and all of the Cm2–Cm2 pairs at 5.74 Å)", "energy_meV_per_magnetic_atom": -67}, {"order": "spins opposed in all of the Cm1–Cm2 pairs at 4.03 Å, half of the Cm2–Cm2 pairs at 4.04 Å, half of the Cm1–Cm2 pairs at 4.07 Å, none of the Cm2–Cm2 pairs at 4.07 Å, all at 4.10 Å, all of the Cm1–Cm2 pairs at 5.73 Å and all of the Cm2–Cm2 pairs at 5.74 Å", "energy_meV_per_magnetic_atom": -66}, {"order": "spins opposed in all of the Cm1–Cm2 pairs at 4.03 Å, half of the Cm2–Cm2 pairs at 4.04 Å, half of the Cm1–Cm2 pairs at 4.07 Å, all of the Cm2–Cm2 pairs at 4.07 Å, none at 4.10 Å, none of the Cm1–Cm2 pairs at 5.73 Å and all of the Cm2–Cm2 pairs at 5.74 Å", "energy_meV_per_magnetic_atom": -60}, {"order": "parallel spins", "energy_meV_per_magnetic_atom": 0}]}, "ground_state": {"method": "r²SCAN", "program": "dft", "energy_above_hull_meV_per_atom": 0}, "notes_on_the_results": {"notes": ["By their coarse meshes of k-points, the list's energies can be several meV off.", "Spins are parallel out to 4.01 Å, and opposed in half of the Cm2–Cm2 pairs at 4.03 Å and in half of the Cm1–Cm2 pairs at 4.07 Å. The spins form alternating (110) layers, 3.3 Å apart. The pairs that S bridges at over 140° are Cm–S–Cm at 5.72 Å (180°) and 5.74 Å (179°), all opposed.", "This is the lowest state found from 11 collinear starts. The list's distances and energies, per Cm, are from rougher runs with fewer k-points, on the structure relaxed from parallel spins. With the two compared states relaxed and with the full k-points, this state lies 68 meV per Cm below parallel spins. The list leaves out further states, from −51 up.", "In its magnetic order, a distortion strains the crystal by up to 0.3%, which is averaged out in the structure that is given."]}}